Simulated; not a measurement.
{"reaction": "Al(CH3CH(CH3)O)(CH3)2 + Si(OH)(NH2)3 → Al(OSi(NH2)3)(CH3)2 + CH3CH(CH3)OH", "site": "Si(OH)(NH2)3 stands for a silanol on nitride. The surface is silicon nitride.", "what": "Exchange. It breaks Al–O and H–O, and makes Al–O and H–O.", "abbreviations": {"CH3CH(CH3)O": "isopropoxide"}, "about": "In area-selective deposition, unwanted growth often starts at a few sites or flaws of the surface that should stay bare. This is one first reaction at such a site, of a precursor, a fragment of one, an inhibitor, a co-reactant or a by-product. The second reactant is a small molecule that stands for one site of a surface, and its other groups only cap the bonds that would go on into the solid. It's free in the gas, so it lacks the solid's stiffness, crowding and neighbouring sites, and a cap that bends round and binds can set a value or a trend. Each molecule is taken as a monomer, though some dimerise, as many of Al's do. The entropies and rates are those of two free molecules, so they don't give a chance of sticking to a surface. The reaction was listed by rule, so the same pair may react faster in another way, and its molecules may never have been made. A complex may be held by a cap, and needn't be the lowest. Formulas show which atoms were joined at the start, and no multiple bonds.", "method": {"program": "PySCF 2.15.1, in Gaussian basis sets with density fitting. Elements beyond Kr have scalar-relativistic core potentials, and lighter ones no relativity.", "search": "The learned potential OrbMol-v2 searched each molecule's shapes, conformers and spins. It sought the path from random guesses with the bonds half made, and by drawing the free molecules together, and followed each saddle down on both sides. Isomers of one complex are taken to interconvert freely.", "structures": "The lowest few forms of each molecule and the lowest path's saddles were relaxed in ωB97X-D3(BJ), in def2-TZVP with def2-SVP on C and H. So were that path's intermediates, and the reactants' complex and the deepest one where the potential binds them by over 34 kJ/mol, in one whole spin. That functional also gave the harmonic vibrations (by finite differences), the dipoles, the Mayer bond orders and the Hirshfeld charges, whose free atoms are spherical, spin-restricted Hartree–Fock ones.", "energies": "Single points on those structures in def2-TZVPD, with no counterpoise correction. ωB97M-V is the main method, and each molecule has the spin that is lowest in it. Open shells are unrestricted, and so is a singlet saddle, pair's complex or molecule with a partly filled d shell, where ωB97X-D3(BJ) finds that lower. Those states were tested for stability only in that functional, from which the others start. The d⁰ molecules of Cr, Ru and Os were tested too, unless a doubt says otherwise, but are taken as open shells only where all four functionals prefer that by 8 kJ/mol or more, since exact exchange favours it. Other singlet molecules are restricted and untested. r²SCAN has no exact exchange, and usually puts barriers too low. Spin–orbit coupling is left out, but for the levels of free O, OH and halogen atoms, which are from separate first-order PBE0 runs in our DFT code.", "CCSD(T)": "On restricted Hartree–Fock orbitals with a frozen core, in def2-TZVPP, plus MP2's change on going to def2-QZVPP. It isn't extrapolated to a complete basis. Transition metals' outer s and p shells, and the d shells of Ga to Br and In to I, are correlated in these valence bases with no counterpoise correction, which overbinds their saddles and complexes (by up to 26 kJ/mol, or 39%, in a few tests in MP2).", "thermal_terms": "Ideal gases at 1 bar, of rigid rotors with unscaled harmonic vibrations, each in one conformer. The entropy of modes under about 100 cm⁻¹ is damped by Grimme's formula. All the methods share these terms.", "rates": "Transition-state theory from the free reactants over each saddle, with Eckart's tunnelling. That is in series with their meeting, as hard spheres 5 Å across, and with the products' parting, by detailed balance with such a meeting (or for a single product, with its falling apart at kT/h). They're forward rates, in the limit of high pressure, with any complex in a steady state. An error of 10 kJ/mol changes one eightfold at 300 °C. The shared entropies' error can be tenfold too, and isn't in the spread."}, "known_errors": ["Against measurements on small molecules, ωB97M-V missed three of our five marks. Its reaction enthalpies are off by 7 kJ/mol on average (8%) in 27 cases with no transition metal, which passed, and by 20 (24%) in 14 with one, which missed. Its 16 rates of abstraction are off threefold on average, which passed. Its 12 other rates are off twentyfold, and their changes between like cases by 106%, which missed. The worst are its only two of transition metals: Ti(NMe2)4 with NH3 is ten million times too slow, for no known reason, and Fe(CO)4 with H2, which changes spin, 20,000 times too fast. Its 20 activation energies are off by 7 kJ/mol (42%), which missed. In that order CCSD(T), which lacks that Ti case, is off by 6%, 16%, elevenfold, eightfold and 21%. Four more cases have no calculated rate. Nearly all the rates are of silanes and germanes, and none is of Mo, W, Ru, Rh or Ir, nor of an exchange between centres, a silylation, an addition to an oxo or a transfer of O.", "In 47 random cases with a rate, most of them small, a separate search from other random starts gave one over ten times higher in 1 (2%), by 300,000 times, and over ten times lower in 2.", "DFT refines only the potential's lowest saddle for a stage, unless that fails. ", "No site's model was checked against a measurement on a surface. So a small difference between two sites may be chance."], "molecules": {"Al(CH3CH(CH3)O)(CH3)2": {"spin": "singlet", "reacting_bonds": ["Al–O 1.70 Å, order 1.14"], "charges_e": ["Al +0.61"], "dipole_D": 0.99, "symmetry_number": 1}, "Si(OH)(NH2)3": {"spin": "singlet", "reacting_bonds": ["H–O 0.96 Å, order 0.94"], "dipole_D": 1.44, "symmetry_number": 1}, "Al(OSi(NH2)3)(CH3)2": {"spin": "singlet", "reacting_bonds": ["Al–O 1.80 Å, order 0.84"], "charges_e": ["Al +0.50"], "dipole_D": 4.28, "symmetry_number": 1}, "CH3CH(CH3)OH": {"spin": "singlet", "reacting_bonds": ["H–O 0.96 Å, order 0.98"], "dipole_D": 1.7, "symmetry_number": 1}}, "reaction_enthalpy_at_298_K_kJ_mol": {"ωB97M-V": -60.9, "PW6B95-D3(BJ)": -65.5, "PBE0-D3(BJ)": -65.8, "r²SCAN-D4": -63.9, "CCSD(T)": -61.8, "range": "4.9 kJ/mol, 8% of their mean size", "signs": "agree"}, "of_which_zero_point_kJ_mol": 4.9, "reaction_entropy_at_298_K_J_mol_K": -30.1, "ωB97M-V_reaction_free_energy_at_1_bar_kJ_mol": {"100 °C": -50.2, "200 °C": -47.9, "300 °C": -45.6, "400 °C": -43.4}, "paths": [{"whole_spin": "singlet", "tries": 88, "path": "The lowest found. A lower one may exist.", "stages": [{"no_barrier": "On the potential the free reactants can fall together into the products' complex with no barrier. ωB97X-D3(BJ) single points at 21 places on that approach, from +3 to -168 kJ/mol over those molecules in their lowest spins, show none over 4 kJ/mol, though one between two of them wouldn't show, and that functional and basis tend to bind more than ωB97M-V does."}], "lowest_complexes_found": [{"what": "the products' complex", "enthalpy_over_the_free_reactants_at_298_K_kJ_mol": {"ωB97M-V": -147.1, "PW6B95-D3(BJ)": -145.3, "PBE0-D3(BJ)": -151.2, "r²SCAN-D4": -154.1, "range": "8.8 kJ/mol, 6% of their mean size", "signs": "agree"}, "entropy_at_298_K_J_mol_K": -216.3, "parting": ["Al–O 1.94 Å, order 0.52", "H–O 2.59 Å, order 0.00"], "forming": ["Al–O 1.76 Å, order 0.93", "H–O 1.02 Å, order 0.79"], "charge_on_the_first_reactants_atoms_e": 0.04}, {"what": "the reactants' complex", "enthalpy_over_the_free_reactants_at_298_K_kJ_mol": {"ωB97M-V": -129.8, "PW6B95-D3(BJ)": -126.4, "PBE0-D3(BJ)": -135.0, "r²SCAN-D4": -135.9, "range": "9.5 kJ/mol, 7% of their mean size", "signs": "agree"}, "entropy_at_298_K_J_mol_K": -218.7, "parting": ["Al–O 1.77 Å, order 0.86", "H–O 0.99 Å, order 0.86"], "forming": ["Al–O 3.44 Å, order 0.00", "H–O 1.68 Å, order 0.10"], "other_bonds_between_the_two": ["Al–N 2.02 Å, order 0.58"], "charge_on_the_first_reactants_atoms_e": -0.2}]}], "rates": {"no_saddle": "The methods enter only by the reaction's free energy, so their agreement says nothing of the rate's error.", "°C": [100, 200, 300, 400], "log10_rate_constant_cm3_per_molecule_and_s": {"hard spheres": [-9.5, -9.5, -9.4, -9.4]}, "ωB97M-V_log10_chance_per_collision": [0.0, 0.0, 0.0, 0.0], "ωB97M-V_limited_at_300_°C_by": "the reactants' meeting, so this is only a ceiling, and the need to line up can make the real rate far lower"}, "doubts": ["Some of these results are doubtful; see the notes after them."], "notes_on_the_results": {"doubts": ["In the product the new group has bent back and binds the metal again (Al–N 2.06 Å, order 0.53), which lowers its enthalpy and entropy. A surface may not allow that, unless it's by a neighbouring group of the site itself."]}, "run_times": ["search over shapes, conformers and spins, with the learned potential OrbMol-v2, 4 runs (12 to 20 atoms): 19 to 111 s each on 4 vCPUs (AMD EPYC, Intel Xeon).", "ωB97X-D3(BJ) relaxations and vibrations, and single points in four functionals, in PySCF, 3 runs (12 to 20 atoms): 212 to 1,208 s each on 8 vCPUs (AMD EPYC).", "ωB97X-D3(BJ) relaxations and vibrations, and single points in four functionals, in PySCF (12 atoms): 201 s on 4 vCPUs (AMD EPYC).", "search for a reaction's path, with the learned potential OrbMol-v2 (32 atoms): 1,082 s on 16 vCPUs (AMD EPYC).", "ωB97X-D3(BJ) single points along a path, in PySCF (32 atoms): 655 s on 16 vCPUs (AMD EPYC).", "ωB97X-D3(BJ) relaxation of a complex, its vibrations, and single points in four functionals, in PySCF, 2 runs (32 atoms): 3,414 to 4,657 s each on 16 vCPUs (AMD EPYC).", "CCSD(T) in a triple-zeta basis, and MP2 in that and a quadruple-zeta one, in PySCF (20 atoms): 2,099 s on 16 vCPUs (Intel Xeon).", "CCSD(T) in a triple-zeta basis, and MP2 in that and a quadruple-zeta one, in PySCF, 2 runs (12 atoms): 253 to 577 s each on 8 vCPUs (AMD EPYC, Intel Xeon).", "CCSD(T) in a triple-zeta basis, and MP2 in that and a quadruple-zeta one, in PySCF (20 atoms): 2,030 s on 32 vCPUs (AMD EPYC)."]}